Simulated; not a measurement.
{"formula": "Lu3BiO3", "space_group": "C2/m", "property": "effective masses", "method": {"name": "r²SCAN without spin–orbit coupling or phonons, as the bare bands' conductivity masses, averaged over each edge's carriers at 300 K", "program": "The DFT code and BoltzTraP2 26.3.1"}, "notes": ["A carrier's mass is the harmonic mean over directions.", "The distance to the next band is the least at one k-point, among the states within 0.1 eV of the edge.", "Spin–orbit coupling on its heavy atoms can change the masses markedly.", "r²SCAN puts lutetium's filled 4f level too high, so it may form the valence top here or mix into it, where a real crystal's doesn't.", "Coordinates of k are in the reciprocal axes of the conventional cell."], "caution": "Some of these results are doubtful; see the notes after them.", "structure": {"cell": {"a": 12.823, "b": 3.799, "c": 11.508, "beta": 118.26}, "sites": [["Lu", "4i", 0.1221, 0, 0.4412], ["Lu", "4i", 0.129, 0, 0.9038], ["Lu", "4i", 0.3454, 0, 0.7956], ["Bi", "4i", 0.3824, 0, 0.3198], ["O", "4i", 0.0618, 0, 0.1873], ["O", "4i", 0.3109, 0, 0.5927], ["O", "4i", 0.3372, 0, 0.9855]], "relaxed_in": "r²SCAN", "starting_structure": "a guess, made by putting other elements into another crystal's structure, and relaxing or resizing it with learned potentials"}, "values": {"electron_mass_mₑ": 3.2, "electron_masses_by_direction_mₑ": {"at 3° from [101]": 2.0, "along b": 2.8, "at 10° from [10−1]": 16}, "electron_density_of_states_mass_mₑ": 6.7, "effective_density_of_conduction_states_at_300_K_per_cm3": 4.3e+20, "conduction_bottom_at": "zone-boundary point k = (0.5, 0.5, −0.5)", "distance_to_the_next_conduction_band_eV": 0.46, "hole_mass_mₑ": 0.26, "hole_masses_by_direction_mₑ": {"along b": 0.094, "at 13° from the normal to the ab plane": 1.7, "at 13° from a": 15}, "hole_density_of_states_mass_mₑ": 1.3, "effective_density_of_valence_states_at_300_K_per_cm3": 3.6e+19, "valence_top_at": "zone-boundary point k = (0, 0, 0.5)", "distance_to_the_next_valence_band_eV": 0.13}, "ground_state": {"method": "r²SCAN", "program": "dft", "energy_above_hull_meV_per_atom": 45, "magnetic_order": "none"}, "notes_on_the_results": {"notes": ["The gap of these bands, 0.28 eV, is well under HSE06's with spin–orbit coupling, 0.47, so a light band's mass is probably too light.", "The remaining notes are on the crystal's structure and ground state.", "In r²SCAN, a gap as narrow as this crystal's is often half the real one, or less."], "on_the_method": {"known_error": "We have no test on bands as narrow as its electrons', whose masses depend strongly on the functional, and whose real carriers often hop as small polarons."}}, "run_times": {"this_property": ["r²SCAN single point with band energies, 6 runs (14 atoms, 108 k-points): from 9 s (bands at 41 k-points) to 30 s (bands at 292 k-points) on 16 vCPUs (AMD EPYC), summing to 2.0 min.", "r²SCAN single point with band energies (14 atoms, 108 k-points, bands at 1 k-point): 16 s on 4 vCPUs (AMD EPYC).", "BoltzTraP2, band interpolation and Boltzmann transport (14 atoms, 3 bands, 613 irreducible k-points): 24 s on 4 vCPUs (Intel Xeon).", "Together these used 34 vCPU-minutes."]}}